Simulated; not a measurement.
{"series": "Thermal ALD on γ-TiAl(110) with Al(CH3)2Cl and then H2", "what_changes": "the metal's precursor", "about": "These values are gathered from the members' own records, and the series may have further members that aren't given here. A pair of members is compared in the methods that have both. The methods disagree on it if two put it in opposite orders, each by more than any stated margin, and it's otherwise too close to tell if one is within that margin. Signs are counted likewise. A percentage is null where the mean size is within the margin. Agreement between methods doesn't show that they're right.", "quantities": [{"quantity": "the lowest temperature at which the precursor by itself goes on depositing its metal, or a carbide, nitride, oxide or phosphide of it, in K", "methods_and_checks": ["Our own mean-field simulations of thermal ALD on one face of the film, every 25 °C from 50 to 650 °C, with rate constants from plane-wave DFT: rev-vdW-DF2's structures and vibrations, and each functional's single points. Doses are 10 Pa of the precursor for 2 s and 100 Pa of each co-reactant for 10 s. optB88-vdW is close kin to rev-vdW-DF2, and RPBE has no dispersion, which can give a molecule a false barrier to landing. The model has only the film's own surface and buries free carbon only where a quantity says so, so it can miss the decomposition that ends a real window. It assumes that by-products never return, so that an uphill cycle can run, that a dose of Si or B limits itself, and that just one layer of a compound film can react in a cycle, and mixes freely. It also assumes that H and a co-reactant's own species don't crowd the precursor's, though in DFT's layers they do. Many windows rest on that, so a note gives rev-vdW-DF2's value with shared crowding where it differs. Each cycle has its own list of steps, whose choice can change a carbon-bearing precursor's growth hundreds of times, and decide whether there is any. A full layer can jam, since a step's products need their whole size in it, which can give a false lack of growth. Growth can be very sensitive to those sizes: making one residue 7% smaller cut one cycle's a hundredfold, and giving fragments that differ only in H their own sizes, in place of one, moved some onsets by over 200 K, in several functionals alike. Growth counts as the film's where it's near its composition, the precursor doesn't go on depositing with its residues, and no one foreign solid stays favoured, with over one atom a nm² of its foreign elements on the face, through all the doses (in unlimited growth, the precursor's) of the last cycle, or of most of the last ones where they swing. One usually is after some dose, so a real film may be impure. Growth doesn't count as self-limited where a longer dose of the precursor, or of a co-reactant with Al or Zn, was found to raise the deposit steeply, to several layers. All four functionals put every checked deposition from a halide, a carbonyl or RuO4 too far uphill, by about half of its enthalpy's mean size, so a lack of growth, or etching, may be false even where they agree. This model missed our pass mark against published processes (70% of each outcome right, and temperatures within 50 K, better than guessing their median and 75% in order). So did an earlier version, whose cases guided its changes. It ran at its own doses, on flat faces, and is fitted to no case, but wasn't built blind to any. Growth counted, self-limited or not, at any temperature that the paper tried, unless one foreign solid stayed favoured. The figures are rev-vdW-DF2's. Its new cases are too few for a pass. Of 6 processes that grew the metal, it grew it in 3, but all of those are just old cases with one more dose. In 6 that grew an oxide or a nitride, it grew no metal, but nothing else either. For 7 precursors, its temperatures of decomposition were a mean 219 K from the published ones (42% of the absolute temperature; +162 K with its sign), or 120 K (23%; +40 K) if their carbon can become graphite, against 85 K for guessing their median. Many of the published ones are only upper bounds, and one is disputed. On the old cases, which are no test of the changes, it grew the metal in 19 of the 24 that did (RPBE in 4, and rev-vdW-DF2 in 2 if every adsorbate crowds every other), and wrongly in 3 of the 11 that didn't. It was off by 78 K (16%; +58 K) in 18 lowest reported temperatures of growth, against 47 K for guessing, and by 267 K (50%; +255 K) in 8 of decomposition, or 126 K (24%; +37 K) with graphite, against 86 K. Temperatures outside 50 to 650 °C count as those ends, and without graphite 9 of the 15 precursors didn't decompose below 650 °C. Most of the processes that grew the metal burn the ligands of Ru, Rh or Ir, and none confirms the model's growth from a chloride, or of a silicide or an aluminide. The model also missed our pass mark on published processes for Co, Cu, Ni, Pt, W and four nitrides, with no silicide or aluminide among them. They were listed beforehand, but the model was then changed after runs on closely related cycles, and a few weren't calculated. In rev-vdW-DF2 it grew the metal in 13 of 15 that did (7 if every adsorbate crowds every other, and 4 in RPBE), though two of those were only a Cu precursor's own decomposition. The count stayed at 13 until more of nitrogen's steps were added, which made it 14, but that came after these results had been seen, so the gain is no test. It grew the metal in just 2 of 12 more that had been set aside as poorer tests. It grew a conducting nitride in 2 of 10 that did, and only from 450 °C. Of 28 that gave an oxide, another nitride or nothing, it wrongly grew the conductor in 11 (4 with that crowding), and nothing in 14. With O₂ or O₃ as the only co-reactant, all 12 processes of Co, Cu, Ni and W really gave oxides, but it gave the metal in 7. It was off by a mean 122 K (23% of the absolute temperature; +89 K with its sign) in 11 lowest reported temperatures of growth, most of all on the nitrides, against 79 K for guessing their median. In 11 temperatures of decomposition, many only bounds and none on Cu or Ni, it was off by 264 K (51%; +264 K), or 135 K (26%; +84 K) with graphite, against 66 K. Those figures count as 650 °C the 2 that didn't grow below that, and the 7 that didn't decompose (1 with graphite)."], "members": [{"member": "Ti(C6H6)2", "note": "No temperature can be given in rev-vdW-DF2, r²SCAN+rVV10, optB88-vdW and RPBE. The precursor's carbon has no sink in the model's main runs, so any that stays shuts the face, and limits the growth by assumption. A lack of deposition by the precursor alone, or a window's upper end, is therefore no sign that it's stable. In the other limit, if its carbon can also become graphite with no barrier, which may be too easy, the precursor alone first goes on depositing at 325 °C in rev-vdW-DF2. Only bare C atoms and chains become graphite, so any other fragments can jam the face, and delay that by over 100 K. Near or below the simulated amounts of C*, DFT's layers rebuild the face or react, so their saturation is unsure, and a real face may go on reacting."}, {"member": "Ti(CH3)Cl3", "note": "No temperature can be given in rev-vdW-DF2 and optB88-vdW. With shared crowding, 523 K. Any metal from the precursor by itself grows at this compound face's rates, though it would soon cover the face, so such growth may be false. The precursor's carbon has no sink in the model's main runs, so any that stays shuts the face, and limits the growth by assumption. A lack of deposition by the precursor alone, or a window's upper end, is therefore no sign that it's stable. In the other limit, if its carbon can also become graphite with no barrier, which may be too easy, the precursor alone first goes on depositing at 175 °C in rev-vdW-DF2. Only bare C atoms and chains become graphite, so any other fragments can jam the face, and delay that by over 100 K. TiCl3 leaves as fast as its vapour pressure in the model allows at 200 °C in r²SCAN+rVV10. That rate is an upper bound, and the pressure can be several powers of ten off, so any etching, onset or end of growth there is unsure. Near or below the simulated amounts of C*, DFT's layers rebuild the face or react, so their saturation is unsure, and a real face may go on reacting."}, {"member": "Ti(CH3CH(CH3)O)4", "note": "No temperature can be given in rev-vdW-DF2, r²SCAN+rVV10, optB88-vdW and RPBE. The precursor's carbon has no sink in the model's main runs, so any that stays shuts the face, and limits the growth by assumption. A lack of deposition by the precursor alone, or a window's upper end, is therefore no sign that it's stable. In the other limit, if its carbon can also become graphite with no barrier, which may be too easy, the precursor alone still stops up to 650 °C in rev-vdW-DF2. Other residues, or fragments that don't reach bare C, can still shut the face, so that is no sign of stability either. Near or below the simulated amounts of C* and O*, DFT's layers rebuild the face or react, so their saturation is unsure, and a real face may go on reacting."}, {"member": "Ti(N(CH3)2)2Cl2", "note": "No temperature can be given in r²SCAN+rVV10 and RPBE. With shared crowding, 648 K. Any metal from the precursor by itself grows at this compound face's rates, though it would soon cover the face, so such growth may be false. The precursor's carbon has no sink in the model's main runs, so any that stays shuts the face, and limits the growth by assumption. A lack of deposition by the precursor alone, or a window's upper end, is therefore no sign that it's stable. In the other limit, if its carbon can also become graphite with no barrier, which may be too easy, the precursor alone first goes on depositing at 400 °C in rev-vdW-DF2. Only bare C atoms and chains become graphite, so any other fragments can jam the face, and delay that by over 100 K. Near or below the simulated amounts of C*, DFT's layers rebuild the face or react, so their saturation is unsure, and a real face may go on reacting.", "rev-vdW-DF2": 873.0, "optB88-vdW": 773.0}, {"member": "Ti(N(CH3)2)3Cp", "note": "No temperature can be given in rev-vdW-DF2, r²SCAN+rVV10, optB88-vdW and RPBE. The precursor's carbon has no sink in the model's main runs, so any that stays shuts the face, and limits the growth by assumption. A lack of deposition by the precursor alone, or a window's upper end, is therefore no sign that it's stable. In the other limit, if its carbon can also become graphite with no barrier, which may be too easy, the precursor alone still stops up to 650 °C in rev-vdW-DF2. Other residues, or fragments that don't reach bare C, can still shut the face, so that is no sign of stability either. Near or below the simulated amounts of C*, DFT's layers rebuild the face or react, so their saturation is unsure, and a real face may go on reacting."}, {"member": "Ti(N(CH3)2)4", "note": "No temperature can be given in rev-vdW-DF2, r²SCAN+rVV10, optB88-vdW and RPBE. The precursor's carbon has no sink in the model's main runs, so any that stays shuts the face, and limits the growth by assumption. A lack of deposition by the precursor alone, or a window's upper end, is therefore no sign that it's stable. In the other limit, if its carbon can also become graphite with no barrier, which may be too easy, the precursor alone still stops up to 650 °C in rev-vdW-DF2. Other residues, or fragments that don't reach bare C, can still shut the face, so that is no sign of stability either. Near or below the simulated amounts of C*, DFT's layers rebuild the face or react, so their saturation is unsure, and a real face may go on reacting."}, {"member": "TiBr4", "note": "None up to 923 K in rev-vdW-DF2, r²SCAN+rVV10, optB88-vdW and RPBE. TiBr3 leaves as fast as its vapour pressure in the model allows at 200 °C in r²SCAN+rVV10; 200 to 225 °C in optB88-vdW. That rate is an upper bound, and the pressure can be several powers of ten off, so any etching, onset or end of growth there is unsure."}, {"member": "TiCl4", "note": "None up to 923 K in rev-vdW-DF2, r²SCAN+rVV10, optB88-vdW and RPBE. TiCl3 leaves as fast as its vapour pressure in the model allows at 175 to 200 °C in rev-vdW-DF2; 200 °C in r²SCAN+rVV10; 225 °C in optB88-vdW. That rate is an upper bound, and the pressure can be several powers of ten off, so any etching, onset or end of growth there is unsure. Near or below the simulated amounts of Cl*, DFT's layers rebuild the face or react, so their saturation is unsure, and a real face may go on reacting."}, {"member": "TiCpCl3", "note": "No temperature can be given in rev-vdW-DF2, r²SCAN+rVV10, optB88-vdW and RPBE. The precursor's carbon has no sink in the model's main runs, so any that stays shuts the face, and limits the growth by assumption. A lack of deposition by the precursor alone, or a window's upper end, is therefore no sign that it's stable. In the other limit, if its carbon can also become graphite with no barrier, which may be too easy, the precursor alone first goes on depositing at 425 °C in rev-vdW-DF2. Only bare C atoms and chains become graphite, so any other fragments can jam the face, and delay that by over 100 K. Near or below the simulated amounts of C*, DFT's layers rebuild the face or react, so their saturation is unsure, and a real face may go on reacting."}, {"member": "TiF4", "note": "None up to 923 K in rev-vdW-DF2, r²SCAN+rVV10, optB88-vdW and RPBE. AlF or AlF3 or TiF3 leaves as fast as its vapour pressure in the model allows at 275 to 300 and 375 °C in rev-vdW-DF2; 375 to 450 and 500 °C in r²SCAN+rVV10; 325 to 350 °C in optB88-vdW. That rate is an upper bound, and the pressure can be several powers of ten off, so any etching, onset or end of growth there is unsure."}, {"member": "TiI4", "note": "None up to 923 K in rev-vdW-DF2, r²SCAN+rVV10, optB88-vdW and RPBE. TiI3 (which is assumed to be as volatile as TiBr3) leaves as fast as its vapour pressure in the model allows at 200 to 225 °C in r²SCAN+rVV10; 200 to 225 °C in optB88-vdW. That rate is an upper bound, and the pressure can be several powers of ten off, so any etching, onset or end of growth there is unsure."}]}, {"quantity": "the lowest temperature at which one dose of the precursor by itself leaves a C atom a nm² in broken ligands, in K", "methods_and_checks": ["Our own mean-field simulations of thermal ALD on one face of the film, every 25 °C from 50 to 650 °C, with rate constants from plane-wave DFT: rev-vdW-DF2's structures and vibrations, and each functional's single points. Doses are 10 Pa of the precursor for 2 s and 100 Pa of each co-reactant for 10 s. optB88-vdW is close kin to rev-vdW-DF2, and RPBE has no dispersion, which can give a molecule a false barrier to landing. The model has only the film's own surface and buries free carbon only where a quantity says so, so it can miss the decomposition that ends a real window. It assumes that by-products never return, so that an uphill cycle can run, that a dose of Si or B limits itself, and that just one layer of a compound film can react in a cycle, and mixes freely. It also assumes that H and a co-reactant's own species don't crowd the precursor's, though in DFT's layers they do. Many windows rest on that, so a note gives rev-vdW-DF2's value with shared crowding where it differs. Each cycle has its own list of steps, whose choice can change a carbon-bearing precursor's growth hundreds of times, and decide whether there is any. A full layer can jam, since a step's products need their whole size in it, which can give a false lack of growth. Growth can be very sensitive to those sizes: making one residue 7% smaller cut one cycle's a hundredfold, and giving fragments that differ only in H their own sizes, in place of one, moved some onsets by over 200 K, in several functionals alike. Growth counts as the film's where it's near its composition, the precursor doesn't go on depositing with its residues, and no one foreign solid stays favoured, with over one atom a nm² of its foreign elements on the face, through all the doses (in unlimited growth, the precursor's) of the last cycle, or of most of the last ones where they swing. One usually is after some dose, so a real film may be impure. Growth doesn't count as self-limited where a longer dose of the precursor, or of a co-reactant with Al or Zn, was found to raise the deposit steeply, to several layers. All four functionals put every checked deposition from a halide, a carbonyl or RuO4 too far uphill, by about half of its enthalpy's mean size, so a lack of growth, or etching, may be false even where they agree. This model missed our pass mark against published processes (70% of each outcome right, and temperatures within 50 K, better than guessing their median and 75% in order). So did an earlier version, whose cases guided its changes. It ran at its own doses, on flat faces, and is fitted to no case, but wasn't built blind to any. Growth counted, self-limited or not, at any temperature that the paper tried, unless one foreign solid stayed favoured. The figures are rev-vdW-DF2's. Its new cases are too few for a pass. Of 6 processes that grew the metal, it grew it in 3, but all of those are just old cases with one more dose. In 6 that grew an oxide or a nitride, it grew no metal, but nothing else either. For 7 precursors, its temperatures of decomposition were a mean 219 K from the published ones (42% of the absolute temperature; +162 K with its sign), or 120 K (23%; +40 K) if their carbon can become graphite, against 85 K for guessing their median. Many of the published ones are only upper bounds, and one is disputed. On the old cases, which are no test of the changes, it grew the metal in 19 of the 24 that did (RPBE in 4, and rev-vdW-DF2 in 2 if every adsorbate crowds every other), and wrongly in 3 of the 11 that didn't. It was off by 78 K (16%; +58 K) in 18 lowest reported temperatures of growth, against 47 K for guessing, and by 267 K (50%; +255 K) in 8 of decomposition, or 126 K (24%; +37 K) with graphite, against 86 K. Temperatures outside 50 to 650 °C count as those ends, and without graphite 9 of the 15 precursors didn't decompose below 650 °C. Most of the processes that grew the metal burn the ligands of Ru, Rh or Ir, and none confirms the model's growth from a chloride, or of a silicide or an aluminide. The model also missed our pass mark on published processes for Co, Cu, Ni, Pt, W and four nitrides, with no silicide or aluminide among them. They were listed beforehand, but the model was then changed after runs on closely related cycles, and a few weren't calculated. In rev-vdW-DF2 it grew the metal in 13 of 15 that did (7 if every adsorbate crowds every other, and 4 in RPBE), though two of those were only a Cu precursor's own decomposition. The count stayed at 13 until more of nitrogen's steps were added, which made it 14, but that came after these results had been seen, so the gain is no test. It grew the metal in just 2 of 12 more that had been set aside as poorer tests. It grew a conducting nitride in 2 of 10 that did, and only from 450 °C. Of 28 that gave an oxide, another nitride or nothing, it wrongly grew the conductor in 11 (4 with that crowding), and nothing in 14. With O₂ or O₃ as the only co-reactant, all 12 processes of Co, Cu, Ni and W really gave oxides, but it gave the metal in 7. It was off by a mean 122 K (23% of the absolute temperature; +89 K with its sign) in 11 lowest reported temperatures of growth, most of all on the nitrides, against 79 K for guessing their median. In 11 temperatures of decomposition, many only bounds and none on Cu or Ni, it was off by 264 K (51%; +264 K), or 135 K (26%; +84 K) with graphite, against 66 K. Those figures count as 650 °C the 2 that didn't grow below that, and the 7 that didn't decompose (1 with graphite)."], "members": [{"member": "Ti(C6H6)2", "note": "None up to 923 K in RPBE. Perhaps lower in rev-vdW-DF2, r²SCAN+rVV10 and optB88-vdW. The precursor's carbon has no sink in the model's main runs, so any that stays shuts the face, and limits the growth by assumption. A lack of deposition by the precursor alone, or a window's upper end, is therefore no sign that it's stable. In the other limit, if its carbon can also become graphite with no barrier, which may be too easy, the precursor alone first goes on depositing at 325 °C in rev-vdW-DF2. Only bare C atoms and chains become graphite, so any other fragments can jam the face, and delay that by over 100 K. Near or below the simulated amounts of C*, DFT's layers rebuild the face or react, so their saturation is unsure, and a real face may go on reacting.", "rev-vdW-DF2": 323.0, "r²SCAN+rVV10": 323.0, "optB88-vdW": 323.0}, {"member": "Ti(CH3)Cl3", "note": "Any metal from the precursor by itself grows at this compound face's rates, though it would soon cover the face, so such growth may be false. The precursor's carbon has no sink in the model's main runs, so any that stays shuts the face, and limits the growth by assumption. A lack of deposition by the precursor alone, or a window's upper end, is therefore no sign that it's stable. In the other limit, if its carbon can also become graphite with no barrier, which may be too easy, the precursor alone first goes on depositing at 175 °C in rev-vdW-DF2. Only bare C atoms and chains become graphite, so any other fragments can jam the face, and delay that by over 100 K. TiCl3 leaves as fast as its vapour pressure in the model allows at 200 °C in r²SCAN+rVV10. That rate is an upper bound, and the pressure can be several powers of ten off, so any etching, onset or end of growth there is unsure. Near or below the simulated amounts of C*, DFT's layers rebuild the face or react, so their saturation is unsure, and a real face may go on reacting."}, {"member": "Ti(CH3CH(CH3)O)4", "note": "None up to 923 K in RPBE. With shared crowding, 348 K. The precursor's carbon has no sink in the model's main runs, so any that stays shuts the face, and limits the growth by assumption. A lack of deposition by the precursor alone, or a window's upper end, is therefore no sign that it's stable. In the other limit, if its carbon can also become graphite with no barrier, which may be too easy, the precursor alone still stops up to 650 °C in rev-vdW-DF2. Other residues, or fragments that don't reach bare C, can still shut the face, so that is no sign of stability either. Near or below the simulated amounts of C* and O*, DFT's layers rebuild the face or react, so their saturation is unsure, and a real face may go on reacting.", "rev-vdW-DF2": 498.0, "r²SCAN+rVV10": 573.0, "optB88-vdW": 523.0}, {"member": "Ti(N(CH3)2)2Cl2", "note": "None up to 923 K in RPBE. Perhaps lower in rev-vdW-DF2, r²SCAN+rVV10 and optB88-vdW. Any metal from the precursor by itself grows at this compound face's rates, though it would soon cover the face, so such growth may be false. The precursor's carbon has no sink in the model's main runs, so any that stays shuts the face, and limits the growth by assumption. A lack of deposition by the precursor alone, or a window's upper end, is therefore no sign that it's stable. In the other limit, if its carbon can also become graphite with no barrier, which may be too easy, the precursor alone first goes on depositing at 400 °C in rev-vdW-DF2. Only bare C atoms and chains become graphite, so any other fragments can jam the face, and delay that by over 100 K. Near or below the simulated amounts of C*, DFT's layers rebuild the face or react, so their saturation is unsure, and a real face may go on reacting.", "rev-vdW-DF2": 323.0, "r²SCAN+rVV10": 323.0, "optB88-vdW": 323.0}, {"member": "Ti(N(CH3)2)3Cp", "note": "None up to 923 K in RPBE. Perhaps lower in rev-vdW-DF2 and r²SCAN+rVV10. With shared crowding, 348 K. The precursor's carbon has no sink in the model's main runs, so any that stays shuts the face, and limits the growth by assumption. A lack of deposition by the precursor alone, or a window's upper end, is therefore no sign that it's stable. In the other limit, if its carbon can also become graphite with no barrier, which may be too easy, the precursor alone still stops up to 650 °C in rev-vdW-DF2. Other residues, or fragments that don't reach bare C, can still shut the face, so that is no sign of stability either. Near or below the simulated amounts of C*, DFT's layers rebuild the face or react, so their saturation is unsure, and a real face may go on reacting.", "rev-vdW-DF2": 323.0, "r²SCAN+rVV10": 323.0, "optB88-vdW": 348.0}, {"member": "Ti(N(CH3)2)4", "note": "None up to 923 K in RPBE. The precursor's carbon has no sink in the model's main runs, so any that stays shuts the face, and limits the growth by assumption. A lack of deposition by the precursor alone, or a window's upper end, is therefore no sign that it's stable. In the other limit, if its carbon can also become graphite with no barrier, which may be too easy, the precursor alone still stops up to 650 °C in rev-vdW-DF2. Other residues, or fragments that don't reach bare C, can still shut the face, so that is no sign of stability either. Near or below the simulated amounts of C*, DFT's layers rebuild the face or react, so their saturation is unsure, and a real face may go on reacting."}, {"member": "TiCpCl3", "note": "None up to 923 K in RPBE. With shared crowding, 698 K. The precursor's carbon has no sink in the model's main runs, so any that stays shuts the face, and limits the growth by assumption. A lack of deposition by the precursor alone, or a window's upper end, is therefore no sign that it's stable. In the other limit, if its carbon can also become graphite with no barrier, which may be too easy, the precursor alone first goes on depositing at 425 °C in rev-vdW-DF2. Only bare C atoms and chains become graphite, so any other fragments can jam the face, and delay that by over 100 K. Near or below the simulated amounts of C*, DFT's layers rebuild the face or react, so their saturation is unsure, and a real face may go on reacting.", "rev-vdW-DF2": 548.0, "r²SCAN+rVV10": 573.0, "optB88-vdW": 573.0}]}, {"quantity": "the lowest temperature at which the precursor by itself goes on depositing if its carbon can also become graphite with no barrier, in K", "methods_and_checks": ["Our own mean-field simulations of thermal ALD on one face of the film, every 25 °C from 50 to 650 °C, with rate constants from plane-wave DFT: rev-vdW-DF2's structures and vibrations, and each functional's single points. Doses are 10 Pa of the precursor for 2 s and 100 Pa of each co-reactant for 10 s. optB88-vdW is close kin to rev-vdW-DF2, and RPBE has no dispersion, which can give a molecule a false barrier to landing. The model has only the film's own surface and buries free carbon only where a quantity says so, so it can miss the decomposition that ends a real window. It assumes that by-products never return, so that an uphill cycle can run, that a dose of Si or B limits itself, and that just one layer of a compound film can react in a cycle, and mixes freely. It also assumes that H and a co-reactant's own species don't crowd the precursor's, though in DFT's layers they do. Many windows rest on that, so a note gives rev-vdW-DF2's value with shared crowding where it differs. Each cycle has its own list of steps, whose choice can change a carbon-bearing precursor's growth hundreds of times, and decide whether there is any. A full layer can jam, since a step's products need their whole size in it, which can give a false lack of growth. Growth can be very sensitive to those sizes: making one residue 7% smaller cut one cycle's a hundredfold, and giving fragments that differ only in H their own sizes, in place of one, moved some onsets by over 200 K, in several functionals alike. Growth counts as the film's where it's near its composition, the precursor doesn't go on depositing with its residues, and no one foreign solid stays favoured, with over one atom a nm² of its foreign elements on the face, through all the doses (in unlimited growth, the precursor's) of the last cycle, or of most of the last ones where they swing. One usually is after some dose, so a real film may be impure. Growth doesn't count as self-limited where a longer dose of the precursor, or of a co-reactant with Al or Zn, was found to raise the deposit steeply, to several layers. All four functionals put every checked deposition from a halide, a carbonyl or RuO4 too far uphill, by about half of its enthalpy's mean size, so a lack of growth, or etching, may be false even where they agree. This model missed our pass mark against published processes (70% of each outcome right, and temperatures within 50 K, better than guessing their median and 75% in order). So did an earlier version, whose cases guided its changes. It ran at its own doses, on flat faces, and is fitted to no case, but wasn't built blind to any. Growth counted, self-limited or not, at any temperature that the paper tried, unless one foreign solid stayed favoured. The figures are rev-vdW-DF2's. Its new cases are too few for a pass. Of 6 processes that grew the metal, it grew it in 3, but all of those are just old cases with one more dose. In 6 that grew an oxide or a nitride, it grew no metal, but nothing else either. For 7 precursors, its temperatures of decomposition were a mean 219 K from the published ones (42% of the absolute temperature; +162 K with its sign), or 120 K (23%; +40 K) if their carbon can become graphite, against 85 K for guessing their median. Many of the published ones are only upper bounds, and one is disputed. On the old cases, which are no test of the changes, it grew the metal in 19 of the 24 that did (RPBE in 4, and rev-vdW-DF2 in 2 if every adsorbate crowds every other), and wrongly in 3 of the 11 that didn't. It was off by 78 K (16%; +58 K) in 18 lowest reported temperatures of growth, against 47 K for guessing, and by 267 K (50%; +255 K) in 8 of decomposition, or 126 K (24%; +37 K) with graphite, against 86 K. Temperatures outside 50 to 650 °C count as those ends, and without graphite 9 of the 15 precursors didn't decompose below 650 °C. Most of the processes that grew the metal burn the ligands of Ru, Rh or Ir, and none confirms the model's growth from a chloride, or of a silicide or an aluminide. The model also missed our pass mark on published processes for Co, Cu, Ni, Pt, W and four nitrides, with no silicide or aluminide among them. They were listed beforehand, but the model was then changed after runs on closely related cycles, and a few weren't calculated. In rev-vdW-DF2 it grew the metal in 13 of 15 that did (7 if every adsorbate crowds every other, and 4 in RPBE), though two of those were only a Cu precursor's own decomposition. The count stayed at 13 until more of nitrogen's steps were added, which made it 14, but that came after these results had been seen, so the gain is no test. It grew the metal in just 2 of 12 more that had been set aside as poorer tests. It grew a conducting nitride in 2 of 10 that did, and only from 450 °C. Of 28 that gave an oxide, another nitride or nothing, it wrongly grew the conductor in 11 (4 with that crowding), and nothing in 14. With O₂ or O₃ as the only co-reactant, all 12 processes of Co, Cu, Ni and W really gave oxides, but it gave the metal in 7. It was off by a mean 122 K (23% of the absolute temperature; +89 K with its sign) in 11 lowest reported temperatures of growth, most of all on the nitrides, against 79 K for guessing their median. In 11 temperatures of decomposition, many only bounds and none on Cu or Ni, it was off by 264 K (51%; +264 K), or 135 K (26%; +84 K) with graphite, against 66 K. Those figures count as 650 °C the 2 that didn't grow below that, and the 7 that didn't decompose (1 with graphite)."], "members": [{"member": "Ti(C6H6)2", "note": "No temperature can be given in RPBE. With shared crowding, 648 K. The precursor's carbon has no sink in the model's main runs, so any that stays shuts the face, and limits the growth by assumption. A lack of deposition by the precursor alone, or a window's upper end, is therefore no sign that it's stable. In the other limit, if its carbon can also become graphite with no barrier, which may be too easy, the precursor alone first goes on depositing at 325 °C in rev-vdW-DF2. Only bare C atoms and chains become graphite, so any other fragments can jam the face, and delay that by over 100 K. Near or below the simulated amounts of C*, DFT's layers rebuild the face or react, so their saturation is unsure, and a real face may go on reacting.", "rev-vdW-DF2": 598.0, "r²SCAN+rVV10": 648.0, "optB88-vdW": 598.0}, {"member": "Ti(CH3)Cl3", "note": "With shared crowding, 498 K. Any metal from the precursor by itself grows at this compound face's rates, though it would soon cover the face, so such growth may be false. The precursor's carbon has no sink in the model's main runs, so any that stays shuts the face, and limits the growth by assumption. A lack of deposition by the precursor alone, or a window's upper end, is therefore no sign that it's stable. In the other limit, if its carbon can also become graphite with no barrier, which may be too easy, the precursor alone first goes on depositing at 175 °C in rev-vdW-DF2. Only bare C atoms and chains become graphite, so any other fragments can jam the face, and delay that by over 100 K. TiCl3 leaves as fast as its vapour pressure in the model allows at 200 °C in r²SCAN+rVV10. That rate is an upper bound, and the pressure can be several powers of ten off, so any etching, onset or end of growth there is unsure. Near or below the simulated amounts of C*, DFT's layers rebuild the face or react, so their saturation is unsure, and a real face may go on reacting.", "rev-vdW-DF2": 448.0, "optB88-vdW": 448.0}, {"member": "Ti(CH3CH(CH3)O)4", "note": "No temperature can be given in rev-vdW-DF2, r²SCAN+rVV10, optB88-vdW and RPBE. The precursor's carbon has no sink in the model's main runs, so any that stays shuts the face, and limits the growth by assumption. A lack of deposition by the precursor alone, or a window's upper end, is therefore no sign that it's stable. In the other limit, if its carbon can also become graphite with no barrier, which may be too easy, the precursor alone still stops up to 650 °C in rev-vdW-DF2. Other residues, or fragments that don't reach bare C, can still shut the face, so that is no sign of stability either. Near or below the simulated amounts of C* and O*, DFT's layers rebuild the face or react, so their saturation is unsure, and a real face may go on reacting."}, {"member": "Ti(N(CH3)2)2Cl2", "note": "No temperature can be given in RPBE. With shared crowding, 623 K. Any metal from the precursor by itself grows at this compound face's rates, though it would soon cover the face, so such growth may be false. The precursor's carbon has no sink in the model's main runs, so any that stays shuts the face, and limits the growth by assumption. A lack of deposition by the precursor alone, or a window's upper end, is therefore no sign that it's stable. In the other limit, if its carbon can also become graphite with no barrier, which may be too easy, the precursor alone first goes on depositing at 400 °C in rev-vdW-DF2. Only bare C atoms and chains become graphite, so any other fragments can jam the face, and delay that by over 100 K. Near or below the simulated amounts of C*, DFT's layers rebuild the face or react, so their saturation is unsure, and a real face may go on reacting.", "rev-vdW-DF2": 673.0, "r²SCAN+rVV10": 798.0, "optB88-vdW": 648.0}, {"member": "Ti(N(CH3)2)3Cp", "note": "No temperature can be given in rev-vdW-DF2, r²SCAN+rVV10, optB88-vdW and RPBE. The precursor's carbon has no sink in the model's main runs, so any that stays shuts the face, and limits the growth by assumption. A lack of deposition by the precursor alone, or a window's upper end, is therefore no sign that it's stable. In the other limit, if its carbon can also become graphite with no barrier, which may be too easy, the precursor alone still stops up to 650 °C in rev-vdW-DF2. Other residues, or fragments that don't reach bare C, can still shut the face, so that is no sign of stability either. Near or below the simulated amounts of C*, DFT's layers rebuild the face or react, so their saturation is unsure, and a real face may go on reacting."}, {"member": "Ti(N(CH3)2)4", "note": "No temperature can be given in rev-vdW-DF2, r²SCAN+rVV10, optB88-vdW and RPBE. The precursor's carbon has no sink in the model's main runs, so any that stays shuts the face, and limits the growth by assumption. A lack of deposition by the precursor alone, or a window's upper end, is therefore no sign that it's stable. In the other limit, if its carbon can also become graphite with no barrier, which may be too easy, the precursor alone still stops up to 650 °C in rev-vdW-DF2. Other residues, or fragments that don't reach bare C, can still shut the face, so that is no sign of stability either. Near or below the simulated amounts of C*, DFT's layers rebuild the face or react, so their saturation is unsure, and a real face may go on reacting."}, {"member": "TiCpCl3", "note": "No temperature can be given in RPBE. With shared crowding, 723 K. The precursor's carbon has no sink in the model's main runs, so any that stays shuts the face, and limits the growth by assumption. A lack of deposition by the precursor alone, or a window's upper end, is therefore no sign that it's stable. In the other limit, if its carbon can also become graphite with no barrier, which may be too easy, the precursor alone first goes on depositing at 425 °C in rev-vdW-DF2. Only bare C atoms and chains become graphite, so any other fragments can jam the face, and delay that by over 100 K. Near or below the simulated amounts of C*, DFT's layers rebuild the face or react, so their saturation is unsure, and a real face may go on reacting.", "rev-vdW-DF2": 698.0, "r²SCAN+rVV10": 773.0, "optB88-vdW": 698.0}]}, {"quantity": "the width of the film's window of self-limited growth up to 400 °C, in K (25 for each temperature in it)", "methods_and_checks": ["Our own mean-field simulations of thermal ALD on one face of the film, every 25 °C from 50 to 650 °C, with rate constants from plane-wave DFT: rev-vdW-DF2's structures and vibrations, and each functional's single points. Doses are 10 Pa of the precursor for 2 s and 100 Pa of each co-reactant for 10 s. optB88-vdW is close kin to rev-vdW-DF2, and RPBE has no dispersion, which can give a molecule a false barrier to landing. The model has only the film's own surface and buries free carbon only where a quantity says so, so it can miss the decomposition that ends a real window. It assumes that by-products never return, so that an uphill cycle can run, that a dose of Si or B limits itself, and that just one layer of a compound film can react in a cycle, and mixes freely. It also assumes that H and a co-reactant's own species don't crowd the precursor's, though in DFT's layers they do. Many windows rest on that, so a note gives rev-vdW-DF2's value with shared crowding where it differs. Each cycle has its own list of steps, whose choice can change a carbon-bearing precursor's growth hundreds of times, and decide whether there is any. A full layer can jam, since a step's products need their whole size in it, which can give a false lack of growth. Growth can be very sensitive to those sizes: making one residue 7% smaller cut one cycle's a hundredfold, and giving fragments that differ only in H their own sizes, in place of one, moved some onsets by over 200 K, in several functionals alike. Growth counts as the film's where it's near its composition, the precursor doesn't go on depositing with its residues, and no one foreign solid stays favoured, with over one atom a nm² of its foreign elements on the face, through all the doses (in unlimited growth, the precursor's) of the last cycle, or of most of the last ones where they swing. One usually is after some dose, so a real film may be impure. Growth doesn't count as self-limited where a longer dose of the precursor, or of a co-reactant with Al or Zn, was found to raise the deposit steeply, to several layers. All four functionals put every checked deposition from a halide, a carbonyl or RuO4 too far uphill, by about half of its enthalpy's mean size, so a lack of growth, or etching, may be false even where they agree. This model missed our pass mark against published processes (70% of each outcome right, and temperatures within 50 K, better than guessing their median and 75% in order). So did an earlier version, whose cases guided its changes. It ran at its own doses, on flat faces, and is fitted to no case, but wasn't built blind to any. Growth counted, self-limited or not, at any temperature that the paper tried, unless one foreign solid stayed favoured. The figures are rev-vdW-DF2's. Its new cases are too few for a pass. Of 6 processes that grew the metal, it grew it in 3, but all of those are just old cases with one more dose. In 6 that grew an oxide or a nitride, it grew no metal, but nothing else either. For 7 precursors, its temperatures of decomposition were a mean 219 K from the published ones (42% of the absolute temperature; +162 K with its sign), or 120 K (23%; +40 K) if their carbon can become graphite, against 85 K for guessing their median. Many of the published ones are only upper bounds, and one is disputed. On the old cases, which are no test of the changes, it grew the metal in 19 of the 24 that did (RPBE in 4, and rev-vdW-DF2 in 2 if every adsorbate crowds every other), and wrongly in 3 of the 11 that didn't. It was off by 78 K (16%; +58 K) in 18 lowest reported temperatures of growth, against 47 K for guessing, and by 267 K (50%; +255 K) in 8 of decomposition, or 126 K (24%; +37 K) with graphite, against 86 K. Temperatures outside 50 to 650 °C count as those ends, and without graphite 9 of the 15 precursors didn't decompose below 650 °C. Most of the processes that grew the metal burn the ligands of Ru, Rh or Ir, and none confirms the model's growth from a chloride, or of a silicide or an aluminide. The model also missed our pass mark on published processes for Co, Cu, Ni, Pt, W and four nitrides, with no silicide or aluminide among them. They were listed beforehand, but the model was then changed after runs on closely related cycles, and a few weren't calculated. In rev-vdW-DF2 it grew the metal in 13 of 15 that did (7 if every adsorbate crowds every other, and 4 in RPBE), though two of those were only a Cu precursor's own decomposition. The count stayed at 13 until more of nitrogen's steps were added, which made it 14, but that came after these results had been seen, so the gain is no test. It grew the metal in just 2 of 12 more that had been set aside as poorer tests. It grew a conducting nitride in 2 of 10 that did, and only from 450 °C. Of 28 that gave an oxide, another nitride or nothing, it wrongly grew the conductor in 11 (4 with that crowding), and nothing in 14. With O₂ or O₃ as the only co-reactant, all 12 processes of Co, Cu, Ni and W really gave oxides, but it gave the metal in 7. It was off by a mean 122 K (23% of the absolute temperature; +89 K with its sign) in 11 lowest reported temperatures of growth, most of all on the nitrides, against 79 K for guessing their median. In 11 temperatures of decomposition, many only bounds and none on Cu or Ni, it was off by 264 K (51%; +264 K), or 135 K (26%; +84 K) with graphite, against 66 K. Those figures count as 650 °C the 2 that didn't grow below that, and the 7 that didn't decompose (1 with graphite)."], "members": [{"member": "Ti(C6H6)2", "note": "The precursor's carbon has no sink in the model's main runs, so any that stays shuts the face, and limits the growth by assumption. A lack of deposition by the precursor alone, or a window's upper end, is therefore no sign that it's stable. In the other limit, if its carbon can also become graphite with no barrier, which may be too easy, the precursor alone first goes on depositing at 325 °C in rev-vdW-DF2. Only bare C atoms and chains become graphite, so any other fragments can jam the face, and delay that by over 100 K. Up to 400 °C the film is etched as TiCl4 in only some functionals (200 to 250 °C in rev-vdW-DF2; 200 to 250 °C in optB88-vdW), so that may be their error. Near or below the simulated amounts of C*, DFT's layers rebuild the face or react, so their saturation is unsure, and a real face may go on reacting.", "rev-vdW-DF2": 0.0, "r²SCAN+rVV10": 0.0, "optB88-vdW": 0.0, "RPBE": 0.0}, {"member": "Ti(CH3)Cl3", "note": "Any metal from the precursor by itself grows at this compound face's rates, though it would soon cover the face, so such growth may be false. The precursor's carbon has no sink in the model's main runs, so any that stays shuts the face, and limits the growth by assumption. A lack of deposition by the precursor alone, or a window's upper end, is therefore no sign that it's stable. In the other limit, if its carbon can also become graphite with no barrier, which may be too easy, the precursor alone first goes on depositing at 175 °C in rev-vdW-DF2. Only bare C atoms and chains become graphite, so any other fragments can jam the face, and delay that by over 100 K. TiCl3 leaves as fast as its vapour pressure in the model allows at 200 °C in r²SCAN+rVV10. That rate is an upper bound, and the pressure can be several powers of ten off, so any etching, onset or end of growth there is unsure. Near or below the simulated amounts of C*, DFT's layers rebuild the face or react, so their saturation is unsure, and a real face may go on reacting.", "rev-vdW-DF2": 0.0, "r²SCAN+rVV10": 0.0, "optB88-vdW": 0.0, "RPBE": 0.0}, {"member": "Ti(CH3CH(CH3)O)4", "note": "The precursor's carbon has no sink in the model's main runs, so any that stays shuts the face, and limits the growth by assumption. A lack of deposition by the precursor alone, or a window's upper end, is therefore no sign that it's stable. In the other limit, if its carbon can also become graphite with no barrier, which may be too easy, the precursor alone still stops up to 650 °C in rev-vdW-DF2. Other residues, or fragments that don't reach bare C, can still shut the face, so that is no sign of stability either. Up to 400 °C the film is etched as TiCl4 in only some functionals (200 to 250 °C in rev-vdW-DF2; 175 to 250 °C in optB88-vdW), so that may be their error. Near or below the simulated amounts of C* and O*, DFT's layers rebuild the face or react, so their saturation is unsure, and a real face may go on reacting.", "rev-vdW-DF2": 0.0, "r²SCAN+rVV10": 0.0, "optB88-vdW": 0.0, "RPBE": 0.0}, {"member": "Ti(N(CH3)2)2Cl2", "note": "Any metal from the precursor by itself grows at this compound face's rates, though it would soon cover the face, so such growth may be false. The precursor's carbon has no sink in the model's main runs, so any that stays shuts the face, and limits the growth by assumption. A lack of deposition by the precursor alone, or a window's upper end, is therefore no sign that it's stable. In the other limit, if its carbon can also become graphite with no barrier, which may be too easy, the precursor alone first goes on depositing at 400 °C in rev-vdW-DF2. Only bare C atoms and chains become graphite, so any other fragments can jam the face, and delay that by over 100 K. Near or below the simulated amounts of C*, DFT's layers rebuild the face or react, so their saturation is unsure, and a real face may go on reacting.", "rev-vdW-DF2": 0.0, "r²SCAN+rVV10": 0.0, "optB88-vdW": 0.0, "RPBE": 0.0}, {"member": "Ti(N(CH3)2)3Cp", "note": "The precursor's carbon has no sink in the model's main runs, so any that stays shuts the face, and limits the growth by assumption. A lack of deposition by the precursor alone, or a window's upper end, is therefore no sign that it's stable. In the other limit, if its carbon can also become graphite with no barrier, which may be too easy, the precursor alone still stops up to 650 °C in rev-vdW-DF2. Other residues, or fragments that don't reach bare C, can still shut the face, so that is no sign of stability either. Up to 400 °C the film is etched as TiCl4 in only some functionals (200 to 250 °C in rev-vdW-DF2; 200 to 250 °C in optB88-vdW), so that may be their error. Near or below the simulated amounts of C*, DFT's layers rebuild the face or react, so their saturation is unsure, and a real face may go on reacting.", "rev-vdW-DF2": 0.0, "r²SCAN+rVV10": 0.0, "optB88-vdW": 0.0, "RPBE": 0.0}, {"member": "Ti(N(CH3)2)4", "note": "The precursor's carbon has no sink in the model's main runs, so any that stays shuts the face, and limits the growth by assumption. A lack of deposition by the precursor alone, or a window's upper end, is therefore no sign that it's stable. In the other limit, if its carbon can also become graphite with no barrier, which may be too easy, the precursor alone still stops up to 650 °C in rev-vdW-DF2. Other residues, or fragments that don't reach bare C, can still shut the face, so that is no sign of stability either. Up to 400 °C the film is etched as TiCl4 in only some functionals (200 to 250 °C in rev-vdW-DF2; 200 to 250 °C in optB88-vdW), so that may be their error. Near or below the simulated amounts of C*, DFT's layers rebuild the face or react, so their saturation is unsure, and a real face may go on reacting.", "rev-vdW-DF2": 0.0, "r²SCAN+rVV10": 0.0, "optB88-vdW": 0.0, "RPBE": 0.0}, {"member": "TiBr4", "note": "TiBr3 leaves as fast as its vapour pressure in the model allows at 200 and 250 to 275 °C in r²SCAN+rVV10; 200 to 250 °C in optB88-vdW. That rate is an upper bound, and the pressure can be several powers of ten off, so any etching, onset or end of growth there is unsure. At 325 °C in optB88-vdW the cycles don't settle, but swing, and their mean is given. Such swings need the model's uniform layer, and may not be real. Near or below the simulated amounts of C* and Cl*, DFT's layers rebuild the face or react, so their saturation is unsure, and a real face may go on reacting.", "rev-vdW-DF2": 0.0, "r²SCAN+rVV10": 0.0, "optB88-vdW": 0.0, "RPBE": 0.0}, {"member": "TiCl4", "note": "TiCl3 leaves as fast as its vapour pressure in the model allows at 175 to 200 °C in rev-vdW-DF2; 200 and 250 to 275 °C in r²SCAN+rVV10; 225 °C in optB88-vdW. That rate is an upper bound, and the pressure can be several powers of ten off, so any etching, onset or end of growth there is unsure. Up to 400 °C the film is etched as TiCl3 in only some functionals (300 to 375 °C in r²SCAN+rVV10; 200 to 400 °C in RPBE), so that may be their error. At 200 °C that gas's vapour pressure is about 1e-5 Pa in rev-vdW-DF2, 1e-5 Pa in r²SCAN+rVV10, 1e-6 Pa in optB88-vdW and 1e9 Pa in RPBE. Near or below the simulated amounts of C* and Cl*, DFT's layers rebuild the face or react, so their saturation is unsure, and a real face may go on reacting.", "rev-vdW-DF2": 0.0, "r²SCAN+rVV10": 0.0, "optB88-vdW": 0.0, "RPBE": 0.0}, {"member": "TiCpCl3", "note": "The precursor's carbon has no sink in the model's main runs, so any that stays shuts the face, and limits the growth by assumption. A lack of deposition by the precursor alone, or a window's upper end, is therefore no sign that it's stable. In the other limit, if its carbon can also become graphite with no barrier, which may be too easy, the precursor alone first goes on depositing at 425 °C in rev-vdW-DF2. Only bare C atoms and chains become graphite, so any other fragments can jam the face, and delay that by over 100 K. No calculated solid limits how fast AlHCl2 can leave, so that volatility is assumed. Near or below the simulated amounts of C*, DFT's layers rebuild the face or react, so their saturation is unsure, and a real face may go on reacting.", "rev-vdW-DF2": 0.0, "r²SCAN+rVV10": 0.0, "optB88-vdW": 0.0, "RPBE": 0.0}, {"member": "TiF4", "note": "AlF or AlF3 or TiF3 leaves as fast as its vapour pressure in the model allows at 275 to 375 °C in rev-vdW-DF2; 375 to 625 °C in r²SCAN+rVV10; 300 to 425 °C in optB88-vdW. That rate is an upper bound, and the pressure can be several powers of ten off, so any etching, onset or end of growth there is unsure. Up to 400 °C the film is etched as TiCl4 in only some functionals (200 to 250 °C in rev-vdW-DF2; 175 to 250 °C in optB88-vdW; 175 and 225 °C in RPBE), so that may be their error. Up to 400 °C the film is etched as TiF3 in only some functionals (350 to 400 °C in RPBE), so that may be their error. At 350 °C that gas's vapour pressure is about 1e-3 Pa in rev-vdW-DF2, 1e-6 Pa in r²SCAN+rVV10, 1e-5 Pa in optB88-vdW and 1e4 Pa in RPBE. In rev-vdW-DF2 at 400 °C a dose converts or removes nearly all of the main solid in the one layer within reach, so with a deeper reach it might go on. Near or below the simulated amounts of C*, DFT's layers rebuild the face or react, so their saturation is unsure, and a real face may go on reacting.", "rev-vdW-DF2": 0.0, "r²SCAN+rVV10": 0.0, "optB88-vdW": 0.0, "RPBE": 0.0}, {"member": "TiI4", "note": "TiI3 (which is assumed to be as volatile as TiBr3) leaves as fast as its vapour pressure in the model allows at 200 to 225 °C in r²SCAN+rVV10; 200 to 225 °C in optB88-vdW. That rate is an upper bound, and the pressure can be several powers of ten off, so any etching, onset or end of growth there is unsure. Up to 400 °C the film is etched as TiCl4 in only some functionals (200 to 250 °C in rev-vdW-DF2; 125 and 175 to 250 °C in optB88-vdW), so that may be their error. Near or below the simulated amounts of C*, DFT's layers rebuild the face or react, so their saturation is unsure, and a real face may go on reacting.", "rev-vdW-DF2": 0.0, "r²SCAN+rVV10": 0.0, "optB88-vdW": 0.0, "RPBE": 0.0}], "agreement": {"margin": 25.0, "all methods but RPBE": {"on_each_member's_sign": {"agree": 0, "disagree": 0, "too_close_to_tell": 11}, "on_each_pair's_order": {"agree": 0, "disagree": 0, "too_close_to_tell": 55}}, "all methods": {"on_each_member's_sign": {"agree": 0, "disagree": 0, "too_close_to_tell": 11}, "on_each_pair's_order": {"agree": 0, "disagree": 0, "too_close_to_tell": 55}}, "r²SCAN+rVV10 against rev-vdW-DF2": {"on_each_member's_sign": {"agree": 0, "disagree": 0, "too_close_to_tell": 11}, "on_each_pair's_order": {"agree": 0, "disagree": 0, "too_close_to_tell": 55}, "mean_difference": 0.0, "mean_absolute_difference_as_percent_of_the_mean_size": null, "mean_absolute_difference_in_changes_between_members_as_percent_of_their_mean_size": null}, "optB88-vdW against rev-vdW-DF2": {"on_each_member's_sign": {"agree": 0, "disagree": 0, "too_close_to_tell": 11}, "on_each_pair's_order": {"agree": 0, "disagree": 0, "too_close_to_tell": 55}, "mean_difference": 0.0, "mean_absolute_difference_as_percent_of_the_mean_size": null, "mean_absolute_difference_in_changes_between_members_as_percent_of_their_mean_size": null}, "RPBE against rev-vdW-DF2": {"on_each_member's_sign": {"agree": 0, "disagree": 0, "too_close_to_tell": 11}, "on_each_pair's_order": {"agree": 0, "disagree": 0, "too_close_to_tell": 55}, "mean_difference": 0.0, "mean_absolute_difference_as_percent_of_the_mean_size": null, "mean_absolute_difference_in_changes_between_members_as_percent_of_their_mean_size": null}}}]}